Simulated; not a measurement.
{"formula": "CsTiSeS2", "space_group": "P-1", "property": "Bader charges", "method": {"name": "r²SCAN+rVV10, with Bader's analysis of the density", "program": "our DFT code", "known_error": "In our tests on over 100 crystals, our DFT code's and VASP's mean charges of an element differed by 0.01 e in the median, and by about 0.3 e at most, in perchlorates, where our DFT code's match a calculation with all the electrons."}, "notes": ["A Bader charge is not an oxidation state: in a salt it's usually smaller, and in an alloy it also counts how the atoms share the space.", "Our own script averages the atoms' charges, and gives any maximum of the density on a bond between two like atoms of a non-metal or metalloid to those atoms.", "The remaining notes are on the crystal's structure and ground state.", "The gap in r²SCAN+rVV10 is typically 20 to 30% too narrow, by our tests."], "caution": "The crystal's structure or ground state is in some doubt; see the notes after the results.", "structure": {"cell": {"a": 6.279, "b": 7.571, "c": 8.235, "alpha": 96.19, "beta": 119.45, "gamma": 111.29}, "sites": [["Cs", "2i", 0.1388, 0.1353, 0.3409], ["Ti", "2i", 0.21, 0.4961, 0.9382], ["Se", "2i", 0.1141, 0.5988, 0.4336], ["S", "2i", 0.242, 0.7473, 0.1444], ["S", "2i", 0.4146, 0.3046, 1.072]], "relaxed_in": "r²SCAN+rVV10", "starting_structure": "a guess, made by putting other elements into another crystal's structure, and relaxing or resizing it with learned potentials"}, "values": {"mean_charges_e": {"Cs": 0.83, "Ti": 1.8, "Se": -0.57, "S": -1.03}, "mean_basin_volumes_Å3": {"Cs": 38.6, "Ti": 9.7, "Se": 33.6, "S": 33.1}}, "ground_state": {"method": "r²SCAN+rVV10", "program": "our DFT code", "energy_above_hull_meV_per_atom": 4, "magnetic_order": "none"}, "notes_on_the_results": {"notes": ["The remaining notes are on the crystal's structure and ground state.", "The crystal's relaxation moved far from the starting structure."]}, "run_times": {"this_property": ["Our DFT code, r²SCAN+rVV10 single point with Bader charges (10 atoms, 150 k-points): 17 s on 16 vCPUs (Intel Xeon)."]}}